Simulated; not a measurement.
{"formula": "Gd5As2O10Br", "space_group": "C2/m", "property": "orbital make-up of the electronic states", "method": {"name": "r²SCAN, with Löwdin's projections of the states", "program": "our DFT code", "known_error": "In our tests on 61 crystals, our DFT code and VASP agreed within 0.05 eV on a centre and 1 point on a share nine times in ten, but another choice of orbitals often changes a share by 10 to 60% of itself, and typically moves a centre by 0.1 eV, or by 0.3 for an early metal's d and 0.7 for a metal's p."}, "notes": ["Our DFT code projects the states on free atoms' orbitals, made orthogonal by Löwdin's method, and our own script averages over energy, so counts and shares are approximate.", "A shell's centre is the mean energy of the middle 80% of its filled states, over all its element's atoms, and its marks are the means around their 10% and 90% points. Its count includes its share of the bonds, so a formally empty shell has one too.", "What a shell has below the lowest energy that is counted, as in the 2s bands of N, O and F, is left out, so its count can be short.", "r²SCAN puts Gd's filled 4f states about 3 eV too high, and its empty ones too low.", "Energies are from the valence-band top, and states are counted down to −12 eV, or −17 for As 4s. A shell may have gaps between its marks, so its centre is a mean and needn't be a level. Weight in a distant band can pull a mark far out, and the centre too.", "The shares of the highest filled and the lowest empty state are means over any states that are degenerate with them. Those within 0.3 eV can differ, since a flatter band nearby can outweigh that state.", "The rest of the states lies in shells that aren't named, such as most elements' outer s, or in no orbital, as between the atoms. Most metals' empty p shells aren't projected on, so their neighbours' counts and shares take in part of that weight.", "The d shell of Gd is wide enough to take in part of the neighbours' states, so its weight in the filled states can be too high.", "These states are calculated without spin–orbit coupling, which would split Br 4p and Gd 4f.", "The remaining notes are on the crystal's structure and ground state.", "The gap in r²SCAN is typically 20 to 30% too narrow, by our tests.", "r²SCAN can choose the wrong magnetic order, or give one to a crystal that really has none."], "values": {"filled_shells": {"Gd 5d": {"electrons_per_atom": 1.2, "centre_eV": -3.08, "lower_mark_eV": -5.0, "upper_mark_eV": -1.6}, "Gd 4f": {"electrons_per_atom": 7.1, "centre_eV": -3.06, "lower_mark_eV": -3.4, "upper_mark_eV": -2.4}, "As 4s": {"electrons_per_atom": 1.3, "centre_eV": -6.96, "lower_mark_eV": -9.5, "upper_mark_eV": -0.2}, "As 4p": {"electrons_per_atom": 1.8, "centre_eV": -4.12, "lower_mark_eV": -5.6, "upper_mark_eV": -0.4}, "O 2p": {"electrons_per_atom": 4.9, "centre_eV": -2.78, "lower_mark_eV": -5.2, "upper_mark_eV": -1.1}, "Br 4p": {"electrons_per_atom": 5.4, "centre_eV": -2.09, "lower_mark_eV": -3.7, "upper_mark_eV": -0.6}}, "shares_within_0.3_eV_of_the_valence_band_top_percent": {"O 2p": 38, "Br 4p": 21, "As 4s": 17, "As 4p": 16, "Gd 5d": 4, "Gd 4f": 1, "the rest": 3}, "shares_within_0.3_eV_of_the_conduction_band_bottom_percent": {"Gd 4f": 42, "Gd 5d": 22, "As 4p": 18, "O 2p": 9, "As 4s": 1, "the rest": 8}, "shares_of_the_highest_filled_state_percent": {"O 2p": 40, "Br 4p": 21, "As 4s": 17, "As 4p": 15, "Gd 5d": 3, "Gd 4f": 1, "the rest": 3}, "shares_of_the_lowest_empty_state_percent": {"Gd 5d": 52, "Gd 4f": 28, "O 2p": 7, "As 4p": 6, "As 4s": 2, "the rest": 4}}, "structure": {"cell": {"a": 12.191, "b": 5.601, "c": 8.902, "beta": 116.11}, "sites": [["Gd", "2a", 0, 0, 0], ["Gd", "4i", 0.2554, 0, 0.877], ["Gd", "4i", 0.4995, 0, 0.7095], ["As", "4i", 0.217, 0, 0.3907], ["O", "4i", 0.3637, 0, 0.4002], ["O", "8j", 0.1197, 0.2533, 0.9135], ["O", "8j", 0.1424, 0.2362, 0.2427], ["Br", "2c", 0, 0, 0.5]], "relaxed_in": "r²SCAN", "starting_structure": "a guess, made by putting other elements into another crystal's structure, and relaxing or resizing it with learned potentials"}, "ground_state": {"method": "r²SCAN", "program": "our DFT code", "energy_above_hull_meV_per_atom": 0, "magnetic_order": "antiferromagnetic"}, "run_times": {"this_property": ["Our DFT code, r²SCAN single point with density of states (36 atoms, 75 k-points, 605-point k-mesh for the density of states, spin-polarised): 10 min on 16 vCPUs (Intel Xeon)."]}}